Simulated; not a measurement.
{"formula": "Ra6Se5S", "space_group": "C2/m", "property": "Bader charges", "method": {"name": "r²SCAN+rVV10, with Bader's analysis of the density", "program": "our DFT code", "known_error": "In our tests on over 100 crystals, our DFT code's and VASP's mean charges of an element differed by 0.01 e in the median, and by about 0.3 e at most, in perchlorates, where our DFT code's match a calculation with all the electrons."}, "notes": ["A Bader charge is not an oxidation state: in a salt it's usually smaller, and in an alloy it also counts how the atoms share the space.", "Our own script averages the atoms' charges, and gives any maximum of the density on a bond between two like atoms of a non-metal or metalloid to those atoms.", "The values leave out spin–orbit coupling.", "The remaining notes are on the crystal's structure and ground state.", "Nearly all the compounds of Ra from which the hull is built are copies of like elements' compounds, so a missing competing phase is likelier than usual.", "The gap in r²SCAN+rVV10 is typically 20 to 30% too narrow, by our tests.", "With spin–orbit coupling a gap in r²SCAN+rVV10 is usually too narrow, so it needn't be nearer the real one than the gap without."], "values": {"mean_charges_e": {"Ra": 1.48, "Se": -1.47, "S": -1.5}, "mean_basin_volumes_Å3": {"Ra": 33.3, "Se": 45.0, "S": 40.6}}, "structure": {"cell": {"a": 8.29, "b": 14.359, "c": 8.289, "beta": 109.48}, "sites": [["Ra", "4i", 0.2544, 0, 0.7467], ["Ra", "8j", 0.2465, 0.336, 0.7475], ["Se", "2a", 0, 0, 0], ["Se", "4g", 0, 0.3322, 0], ["Se", "4h", 0, 0.1665, 0.5], ["S", "2d", 0, 0.5, 0.5]], "relaxed_in": "r²SCAN+rVV10", "starting_structure": "a guess, made by putting other elements into another crystal's structure, with its cell estimated from like compounds, by learned potentials and a fit to DFT's volumes"}, "ground_state": {"method": "r²SCAN+rVV10", "program": "our DFT code", "energy_above_hull_meV_per_atom": 3, "magnetic_order": "none"}, "run_times": {"this_property": ["Our DFT code, r²SCAN+rVV10 single point with Bader charges (12 atoms, 100 k-points): 28 s on 16 vCPUs (Intel Xeon)."]}}